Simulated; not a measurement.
{"material": "amorphous Ge₁₉Sb₁₃Si₉Se₅₉", "family": "chalcogenide glasses", "design": {"Ge": 19, "As": 0, "Sb": 13, "Si": 9, "Ga": 0, "chalcogens": {"Se": 100}}, "nominal_atomic_percent": {"Ge": 19, "Sb": 13, "Si": 9, "Se": 59.0}, "method": "One small cell of this glass, which a learned potential quenched from the melt. r²SCAN-D3 in the DFT code relaxed the atoms without spin, in a cell whose volume the potential had set, and HSE06 was run on the result. A gap lies between a cell's highest filled and lowest empty levels at Γ. The gap without tail states leaves about four orbitals per hundred atoms out of each band. The formation energy is from the elements' crystals, with no correction. The quench is many orders of magnitude faster than any real melt's, and the glass has no hydrogen or pores, so a deposited film may be denser or lighter. This composition may crystallise or unmix when it is really melted. In tests r²SCAN-D3 lowered the potential's resting cells by 20 to 75 meV/atom, so the potential's structures are approximate.", "check_against_measurements": "None of these values has been checked against measurements.", "atoms_in_the_cell": {"Ge": 15, "Sb": 10, "Se": 47, "Si": 7}, "shows_crystalline_order": false, "formation_energy_ev_per_atom": -0.225, "r2scan_gap_ev": 0.721, "r2scan_gap_without_tail_states_ev": 1.744, "hse06_gap_ev": 1.071, "hse06_gap_without_tail_states_ev": 2.213, "relaxation": {"converged": true, "steps": 28, "energy_change_ev": -4.116, "largest_force_left_ev_per_angstrom": 0.05}, "structure_from_the_learned_potential": {"cubic_cell_side_angstrom": 13.351, "positions_angstrom": {"Ge": [[2.379, 7.212, 11.324], [10.167, 2.299, 1.515], [8.465, 3.041, 5.645], [0.568, 5.903, 5.908], [6.095, 5.216, 0.942], [5.474, 9.423, 3.226], [0.389, 4.243, 2.19], [3.799, 7.79, 8.28], [8.58, 10.283, 2.967], [2.806, 11.934, 4.174], [10.071, 7.819, 5.556], [11.098, 7.878, 9.379], [0.863, 5.783, 8.547], [2.448, 1.216, 6.904], [5.767, 13.019, 1.705]], "Sb": [[10.593, 9.053, 12.768], [6.002, 0.174, 6.513], [5.641, 2.55, 8.214], [1.553, 0.935, 1.156], [0.433, 11.587, 8.018], [5.574, 8.744, 11.055], [8.304, 9.406, 7.958], [4.247, 1.066, 12.082], [8.505, 1.068, 11.07], [11.252, 2.001, 11.086]], "Se": [[9.343, 11.271, 12.063], [8.424, 13.204, 8.673], [7.868, 7.472, 6.275], [12.011, 13.236, 9.295], [1.52, 8.22, 8.996], [2.346, 4.343, 3.605], [5.131, 9.734, 8.659], [3.306, 9.317, 12.124], [7.03, 3.048, 0.571], [0.265, 1.69, 6.191], [11.937, 5.665, 9.419], [12.143, 10.517, 0.886], [3.459, 10.308, 5.801], [7.129, 9.331, 1.374], [5.775, 5.886, 3.2], [4.109, 1.677, 1.326], [7.608, 6.398, 12.912], [11.028, 9.246, 7.329], [7.582, 1.075, 4.684], [0.407, 8.295, 5.501], [11.695, 0.661, 0.043], [11.299, 5.673, 5.873], [3.836, 5.395, 0.285], [12.141, 2.731, 3.317], [8.157, 3.623, 10.366], [3.778, 0.736, 4.878], [3.876, 11.309, 2.114], [9.297, 12.506, 2.295], [4.587, 6.399, 10.097], [10.596, 4.152, 13.113], [3.221, 3.307, 7.625], [7.051, 10.753, 4.696], [0.877, 3.259, 0.123], [10.308, 2.718, 7.209], [12.346, 9.207, 10.873], [2.58, 12.951, 8.599], [2.02, 13.139, 12.248], [10.789, 12.681, 5.78], [8.789, 7.821, 9.974], [10.452, 8.852, 3.46], [12.317, 6.141, 2.325], [5.809, 12.466, 12.639], [0.424, 12.0, 3.874], [3.857, 6.757, 6.107], [6.674, 4.271, 6.611], [2.604, 8.001, 2.682], [8.914, 4.44, 3.599]], "Si": [[13.063, 12.859, 5.876], [10.415, 0.479, 7.723], [2.604, 8.337, 4.98], [11.148, 4.79, 3.745], [8.378, 4.276, 12.531], [10.545, 12.053, 0.451], [3.599, 5.93, 2.493]]}}, "structure_relaxed_by_dft": {"cubic_cell_side_angstrom": 13.351, "positions_angstrom": {"Ge": [[1.676, 6.871, 11.466], [10.341, 2.188, 1.4], [8.551, 3.087, 5.537], [0.193, 6.223, 5.939], [5.985, 4.653, 1.665], [5.288, 9.534, 2.897], [0.481, 4.467, 2.376], [3.365, 7.733, 8.579], [8.419, 10.426, 2.632], [3.039, 11.994, 4.024], [10.063, 8.593, 5.553], [10.824, 7.277, 10.142], [0.64, 5.549, 8.427], [2.702, 1.154, 6.784], [6.02, 12.403, 0.889]], "Sb": [[10.34, 9.06, 13.188], [6.476, 0.023, 6.529], [6.042, 2.412, 8.223], [2.005, 1.339, 0.876], [0.397, 11.605, 7.967], [4.82, 8.454, 11.584], [8.393, 9.27, 8.67], [4.136, 0.732, 11.304], [9.039, 1.841, 10.643], [11.749, 2.967, 11.049]], "Se": [[9.911, 11.3, 11.835], [8.571, 12.658, 8.017], [7.864, 7.961, 6.553], [11.951, 13.323, 8.999], [1.045, 7.955, 9.215], [2.509, 4.432, 3.612], [4.721, 9.558, 9.126], [2.498, 9.055, 12.372], [8.084, 2.062, 13.135], [0.552, 1.732, 6.09], [11.535, 5.147, 9.245], [12.31, 10.404, 0.989], [3.758, 10.3, 5.563], [6.935, 9.94, 0.816], [5.649, 6.287, 3.594], [4.481, 1.879, 0.271], [7.802, 5.985, 0.49], [11.045, 8.987, 8.531], [7.694, 1.119, 4.562], [0.266, 8.778, 5.896], [11.937, 0.762, 0.025], [10.996, 6.095, 5.883], [4.05, 5.866, 0.477], [12.281, 3.101, 3.61], [8.152, 4.297, 10.414], [3.94, 0.734, 4.741], [3.682, 11.492, 1.809], [9.51, 12.528, 2.102], [4.08, 6.166, 10.243], [10.866, 4.286, 13.124], [3.58, 3.107, 7.693], [6.868, 10.971, 4.272], [0.914, 3.661, 0.206], [10.35, 2.589, 7.092], [12.195, 7.648, 12.006], [2.723, 12.733, 8.367], [1.655, 0.256, 11.905], [11.09, 12.654, 5.339], [8.545, 7.561, 10.74], [9.485, 8.37, 3.058], [12.344, 6.366, 2.401], [5.391, 11.897, 11.891], [0.694, 12.019, 3.752], [3.523, 6.853, 6.367], [6.968, 4.316, 6.755], [2.264, 8.076, 2.924], [8.92, 4.417, 3.526]], "Si": [[13.316, 12.893, 5.728], [10.469, 0.3, 7.289], [2.361, 8.495, 5.181], [11.111, 5.072, 3.845], [8.572, 4.292, 12.638], [10.934, 12.075, 0.36], [3.61, 6.232, 2.649]]}}, "run_times": ["a learned potential's quench at 0.5 K/ps in LAMMPS, 4 melts to a run, 4 runs (400 atoms): 6,946 to 8,369 s each on 4 vCPUs (AMD EPYC).", "a learned potential's quench of 6 small cells in LAMMPS (78 atoms): 274 s on 4 vCPUs (AMD EPYC).", "r²SCAN-D3 relaxation, 6 runs (78 to 79 atoms): 194 to 476 s each on 16 vCPUs (AMD EPYC).", "r²SCAN-D3 single point, 6 runs (78 to 79 atoms): 10 to 16 s each on 16 vCPUs (AMD EPYC, Intel Xeon).", "HSE06 single point, 6 runs (78 to 79 atoms): 28 to 48 s each on 16 vCPUs (AMD EPYC, Intel Xeon)."]}